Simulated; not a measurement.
{"reaction": "Ir(MeCp) + HCl → IrH(MeCp)Cl", "what": "Oxidative addition in the gas: the metal inserts into the Cl–H bond of HCl.", "abbreviations": {"MeCp": "methylcyclopentadienyl, C6H7"}, "about": "One reaction of two uncharged molecules in the gas. The first is a precursor for atomic layer or chemical vapour deposition, a fragment of one or the product of its earlier exchanges, and the other a co-reactant, etchant, by-product or radical that it may meet. Such reactions run where doses overlap, and are only analogues of those on a surface. The reaction was listed by rule, so the same pair may react faster in another way, and its molecules may never have been made. Each is taken as a monomer, though some, such as BH3 and many of Al's, dimerise. Formulas show which atoms are joined, and no multiple bonds.", "method": {"program": "PySCF 2.15.1, in Gaussian basis sets with density fitting. Elements beyond Kr have scalar-relativistic core potentials, and lighter ones no relativity.", "search": "The learned potential OrbMol-v2 searched each molecule's shapes, conformers and spins. It sought the path from random guesses with the bonds half made, and by drawing the free molecules together, and followed each saddle down on both sides. Isomers of one complex are taken to interconvert freely.", "structures": "The lowest few forms of each molecule and the lowest path's saddles were relaxed in ωB97X-D3(BJ), in def2-TZVP with def2-SVP on C and H. So were that path's intermediates, and the reactants' complex and the deepest one where the potential binds them by over 34 kJ/mol, in one whole spin. That functional also gave the harmonic vibrations (by finite differences), the dipoles, the Mayer bond orders and the Hirshfeld charges, whose free atoms are spherical, spin-restricted Hartree–Fock ones.", "energies": "Single points on those structures in def2-TZVPD, with no counterpoise correction. ωB97M-V is the main method, and each molecule has the spin that is lowest in it. Open shells are unrestricted, and so is a singlet saddle, pair's complex or molecule with a partly filled d shell, where ωB97X-D3(BJ) finds that lower. Those states were tested for stability only in that functional, from which the others start. The d⁰ molecules of Cr, Ru and Os were tested too, unless a doubt says otherwise, but are taken as open shells only where all four functionals prefer that by 8 kJ/mol or more, since exact exchange favours it. Other singlet molecules are restricted and untested. r²SCAN has no exact exchange, and usually puts barriers too low. Spin–orbit coupling is left out, but for the levels of free O, OH and halogen atoms, which are from separate first-order PBE0 runs in our DFT code.", "CCSD(T)": "On restricted Hartree–Fock orbitals with a frozen core, in def2-TZVPP, plus MP2's change on going to def2-QZVPP. It isn't extrapolated to a complete basis. Transition metals' outer s and p shells, and the d shells of Ga to Br and In to I, are correlated in these valence bases with no counterpoise correction, which overbinds their saddles and complexes (by up to 26 kJ/mol, or 39%, in a few tests in MP2).", "thermal_terms": "Ideal gases at 1 bar, of rigid rotors with unscaled harmonic vibrations, each in one conformer. The entropy of modes under about 100 cm⁻¹ is damped by Grimme's formula. All the methods share these terms.", "rates": "Transition-state theory from the free reactants over each saddle, with Eckart's tunnelling. That is in series with their meeting, as hard spheres 5 Å across, and with the products' parting, by detailed balance with such a meeting (or for a single product, with its falling apart at kT/h). They're forward rates, in the limit of high pressure, with any complex in a steady state. An error of 10 kJ/mol changes one eightfold at 300 °C. The shared entropies' error can be tenfold too, and isn't in the spread."}, "known_errors": ["Against measurements on small molecules, ωB97M-V missed three of our five marks. Its reaction enthalpies are off by 7 kJ/mol on average (8%) in 27 cases with no transition metal, which passed, and by 20 (24%) in 14 with one, which missed. Its 16 rates of abstraction are off threefold on average, which passed. Its 12 other rates are off twentyfold, and their changes between like cases by 106%, which missed. The worst are its only two of transition metals: Ti(NMe2)4 with NH3 is ten million times too slow, for no known reason, and Fe(CO)4 with H2, which changes spin, 20,000 times too fast. Its 20 activation energies are off by 7 kJ/mol (42%), which missed. In that order CCSD(T), which lacks that Ti case, is off by 6%, 16%, elevenfold, eightfold and 21%. Four more cases have no calculated rate. Nearly all the rates are of silanes and germanes, and none is of Mo, W, Ru, Rh or Ir, nor of an exchange between centres, a silylation, an addition to an oxo or a transfer of O.", "In 47 random cases with a rate, most of them small, a separate search from other random starts gave one over ten times higher in 1 (2%), by 300,000 times, and over ten times lower in 2.", "DFT refines only the potential's lowest saddle for a stage, unless that fails. "], "molecules": {"Ir(MeCp)": {"spin": "triplet", "other_spins_over_it_kJ_mol": {"singlet": {"ωB97M-V": 32.2, "PW6B95-D3(BJ)": 19.5, "PBE0-D3(BJ)": 25.1, "r²SCAN-D4": 26.0}}, "charges_e": ["Ir +0.03"], "dipole_D": 0.5, "symmetry_number": 1}, "HCl": {"spin": "singlet", "reacting_bonds": ["Cl–H 1.28 Å, order 0.99"], "charges_e": ["Cl -0.13"], "dipole_D": 1.26, "symmetry_number": 1}, "IrH(MeCp)Cl": {"spin": "singlet", "reacting_bonds": ["Ir–Cl 2.27 Å, order 0.92", "Ir–H 1.60 Å, order 0.94"], "charges_e": ["Ir +0.13"], "dipole_D": 6.03, "symmetry_number": 1}}, "the_parted_bond_in_the_product": "Cl–H 2.71 Å, order 0.00", "reaction_enthalpy_at_298_K_kJ_mol": {"ωB97M-V": -342.8, "PW6B95-D3(BJ)": -346.7, "PBE0-D3(BJ)": -348.5, "r²SCAN-D4": -355.0, "CCSD(T)": -360.3, "range": "17.5 kJ/mol, 5% of their mean size", "signs": "agree"}, "of_which_zero_point_kJ_mol": 12.2, "reaction_entropy_at_298_K_J_mol_K": -159.0, "ωB97M-V_reaction_free_energy_at_1_bar_kJ_mol": {"100 °C": -283.2, "200 °C": -266.9, "300 °C": -250.5, "400 °C": -234.3}, "paths": [{"whole_spin": "singlet", "tries": 80, "path": "The lowest found. A lower one may exist.", "stages": [{"no_barrier": "On the potential the free reactants can fall together into the product with no barrier. ωB97X-D3(BJ) single points at 26 places on that approach, from +44 to -373 kJ/mol over those molecules in their lowest spins, show none over 4 kJ/mol, though one between two of them wouldn't show, and that functional and basis tend to bind more than ωB97M-V does."}]}, {"whole_spin": "triplet", "tries": 80, "path": "The lowest found. A lower one may exist.", "stages": [{"no_barrier": "On the potential the free reactants can fall together into the product with no barrier. ωB97X-D3(BJ) single points at 19 places on that approach, from +1 to -273 kJ/mol over those molecules in their lowest spins, show none over 4 kJ/mol, though one between two of them wouldn't show, and that functional and basis tend to bind more than ωB97M-V does."}], "lowest_complexes_found": [{"what": "the reactants' complex", "enthalpy_over_the_free_reactants_at_298_K_kJ_mol": {"ωB97M-V": -83.7, "PW6B95-D3(BJ)": -81.2, "PBE0-D3(BJ)": -87.5, "r²SCAN-D4": -87.5, "range": "6.3 kJ/mol, 7% of their mean size", "signs": "agree"}, "entropy_at_298_K_J_mol_K": -133.3, "parting": ["Cl–H 1.29 Å, order 0.94"], "forming": ["Ir–Cl 2.36 Å, order 0.50", "Ir–H 3.00 Å, order 0.00"], "charge_on_the_first_reactants_atoms_e": -0.21, "spin_on_them": 1.92}]}], "rates": {"whole_spin": "singlet", "no_saddle": "The methods enter only by the reaction's free energy, so their agreement says nothing of the rate's error.", "°C": [100, 200, 300, 400], "log10_rate_constant_cm3_per_molecule_and_s": {"hard spheres": [-9.4, -9.4, -9.3, -9.3]}, "ωB97M-V_log10_chance_per_collision": [0.0, 0.0, 0.0, 0.0], "ωB97M-V_limited_at_300_°C_by": "the reactants' meeting, so this is only a ceiling, and the need to line up can make the real rate far lower"}, "doubts": ["A single product has to lose its energy in collisions, so at a reactor's low pressure the rate can be far lower, or the product may fall apart in another way.", "An open 5d shell has strong spin–orbit coupling, which is left out, and can move these energies by tens of kJ/mol.", "Some of these results are doubtful; see the notes after them."], "notes_on_the_results": {"doubts": ["The rate is the singlet path's, which the reactants in their lowest spins can reach only by a change of spin. That crossing wasn't calculated, and can make it far slower."]}, "run_times": ["search over shapes, conformers and spins, with the learned potential OrbMol-v2, 3 runs (2 to 16 atoms): 10 to 100 s each on 4 vCPUs (AMD EPYC, Intel Xeon).", "ωB97X-D3(BJ) relaxations and vibrations, and single points in four functionals, in PySCF (14 atoms): 3,401 s on 8 vCPUs (AMD EPYC).", "ωB97X-D3(BJ) relaxations and vibrations, and single points in four functionals, in PySCF (2 atoms): 8 s on 4 vCPUs (AMD EPYC).", "ωB97X-D3(BJ) relaxations and vibrations, and single points in four functionals, in PySCF (16 atoms): 1,476 s on 16 vCPUs (AMD EPYC).", "search for a reaction's path, with the learned potential OrbMol-v2, 2 runs (16 atoms): 208 to 333 s each on 16 vCPUs (AMD EPYC, Intel Xeon).", "ωB97X-D3(BJ) single points along a path, in PySCF, 2 runs (16 atoms): 999 to 1,141 s each on 8 vCPUs (AMD EPYC).", "ωB97X-D3(BJ) relaxation of a complex, its vibrations, and single points in four functionals, in PySCF (16 atoms): 1,224 s on 8 vCPUs (AMD EPYC).", "CCSD(T) in a triple-zeta basis, and MP2 in that and a quadruple-zeta one, in PySCF, 2 runs (14 to 16 atoms): 3,440 to 14,783 s each on 32 vCPUs (AMD EPYC).", "CCSD(T) in a triple-zeta basis, and MP2 in that and a quadruple-zeta one, in PySCF (2 atoms): 4 s on 4 vCPUs (AMD EPYC)."]}